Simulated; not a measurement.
{"formula": "VPd6Pt2", "space_group": "Fmmm", "property": "plasma frequency and Fermi velocity", "method": {"name": "r²SCAN", "program": "The DFT code and BoltzTraP2 26.3.1", "known_error": "In our tests on 28 metals, its plasma frequencies missed the measured ones by 13% in the median and were mostly too high, most of all in the magnets Fe and FeSn, at 1.7 and 2.6 times the measured."}, "notes": ["BoltzTraP2 interpolated the bands from 612 irreducible k-points. The sums over the Fermi surface are at 300 K, without spin–orbit coupling. The plasma frequency is Drude's, unscreened. All electrons are taken to have one mean free path λ, which isn't calculated. Correlations that make electrons heavier are left out."], "structure": {"cell": {"a": 3.86, "b": 11.736, "c": 11.686}, "sites": [["V", "4a", 0, 0, 0], ["Pd", "8i", 0, 0, 0.3363], ["Pd", "16m", 0, 0.1649, 0.1637], ["Pt", "8h", 0, 0.3412, 0]], "relaxed_in": "r²SCAN", "starting_structure": "a guess, made by putting other elements into another crystal's structure, and relaxing or resizing it with learned potentials"}, "values": {"plasma_frequency_eV": 4.62, "rms_fermi_velocity_1e5_m_per_s": 3.51, "resistivity_times_mean_free_path_1e-16_ohm_m2": 9.53, "lowest_plasma_frequency_eV": 4.46, "highest_plasma_frequency_eV": 4.91, "resistivity_times_mean_free_path_along_best_axis_1e-16_ohm_m2": 8.51, "resistivity_times_mean_free_path_along_worst_axis_1e-16_ohm_m2": 10.3}, "ground_state": {"method": "r²SCAN", "program": "dft", "energy_above_hull_meV_per_atom": 2, "magnetic_order": "none"}, "notes_on_the_results": {"notes": ["The plasma frequency is 4.91 eV along c, 4.48 along a and 4.46 along b, with a root mean square of 4.62. On their own k-mesh, these sums have 0.98 states per eV and atom at the Fermi level.", "The resistivity times λ is 8.51 × 10⁻¹⁶ Ω m² along c, 10.0 along a and 10.3 along b, with a harmonic mean of 9.53."]}, "run_times": {"this_property": ["r²SCAN single point with band energies (9 atoms, 375 k-points, bands at 121 k-points): 23 s on 4 vCPUs (AMD EPYC).", "r²SCAN single point with band energies, 4 runs (9 atoms, 375 k-points): from 13 s (bands at 259 k-points) to 18 s (bands at 320 k-points) on 16 vCPUs (AMD EPYC), summing to 60 s.", "BoltzTraP2, band interpolation and Boltzmann transport, 3 runs (9 atoms, 8 bands): from 5 s (121 irreducible k-points) to 7 s (612 irreducible k-points) on 4 vCPUs (Intel Xeon), summing to 17 s.", "Together these used 19 vCPU-minutes."]}}